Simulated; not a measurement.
{"formula": "HfCrSi", "space_group": "P4/nmm", "property": "orbital make-up of the electronic states", "method": {"name": "r²SCAN, with Löwdin's projections of the states", "program": "our DFT code", "known_error": "In our tests on 61 crystals, our DFT code and VASP agreed within 0.05 eV on a centre and 1 point on a share nine times in ten, but another choice of orbitals often changes a share by 10 to 60% of itself, and typically moves a centre by 0.1 eV, or by 0.3 for an early metal's d and 0.7 for a metal's p."}, "notes": ["Our DFT code projects the states on free atoms' orbitals, made orthogonal by Löwdin's method, and our own script averages over energy, so counts and shares are approximate.", "A shell's centre is the mean energy of the middle 80% of its filled states, over all its element's atoms, and its marks are the means around their 10% and 90% points. Its count includes its share of the bonds, so a formally empty shell has one too.", "Energies are from the Fermi level, and states are counted down to −17 eV. A shell may have gaps between its marks, so its centre is a mean and needn't be a level. Weight in a distant band can pull a mark far out, and the centre too.", "Densities of states are of both spins, and are converged to about 5%, except beside narrow peaks and in dips. Those at the Fermi level are averaged over about 0.1 eV, so beside a steep edge they take in its tail.", "The rest of the states lies in shells that aren't named, such as most elements' outer s, or in no orbital, as between the atoms. Most metals' empty p shells aren't projected on, so their neighbours' counts and shares take in part of that weight.", "These states are calculated without spin–orbit coupling, which would split Hf 5d.", "The remaining notes are on the crystal's structure and ground state.", "r²SCAN can give a metal moments that are too large, or that the real one lacks, and can choose the wrong order.", "r²SCAN's large moments on Cr made several metals' volumes over 5% too large in our tests."], "values": {"filled_shells": {"Hf 5d": {"electrons_per_atom": 3.2, "centre_eV": -2.34, "lower_mark_eV": -6.5, "upper_mark_eV": -0.6}, "Cr 3d": {"electrons_per_atom": 5.0, "centre_eV": -2.32, "lower_mark_eV": -4.4, "upper_mark_eV": -0.9}, "Si 3p": {"electrons_per_atom": 3.1, "centre_eV": -3.35, "lower_mark_eV": -5.4, "upper_mark_eV": -1.3}}, "states_at_the_fermi_level_per_eV_per_atom": 0.41, "mean_states_per_eV_per_atom_in_ranges_from_the_fermi_level": {"−1.5 to 0 eV": 0.69, "−0.3 to 0 eV": 0.37, "0 to 0.3 eV": 0.49, "0 to 1.5 eV": 0.65}, "shares_at_the_fermi_level_percent": {"Cr 3d": 39, "Hf 5d": 37, "Si 3p": 13, "the rest": 11}, "states_at_the_fermi_level_per_eV_per_atom_of_its_element": {"Hf 5d": 0.45, "Cr 3d": 0.48, "Si 3p": 0.15}}, "structure": {"origin_choice": 2, "cell": {"a": 3.709, "c": 6.986}, "sites": [["Hf", "2c", 0.25, 0.25, 0.3554], ["Cr", "2a", 0.75, 0.25, 0], ["Si", "2c", 0.25, 0.25, 0.7501]], "relaxed_in": "r²SCAN", "starting_structure": "a guess, made by putting other elements into another crystal's structure, and relaxing or resizing it with learned potentials"}, "ground_state": {"method": "r²SCAN", "program": "our DFT code", "energy_above_hull_meV_per_atom": 0, "magnetic_order": "antiferromagnetic"}, "notes_on_the_results": {"notes": ["Within 1.5 eV of the Fermi level the density of states, per eV and atom and averaged over about 0.1 eV, is highest (1.20) at +1.35 eV. Within 1.5 eV of the Fermi level it is lowest (0.36) at −0.25 eV."]}, "run_times": {"this_property": ["Our DFT code, r²SCAN single point with density of states (12 atoms, 300 k-points, 1,620-point k-mesh for the density of states, spin-polarised): 51 s on 16 vCPUs (Intel Xeon)."]}}